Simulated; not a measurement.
{"series": "The size of Pd on a site of Ge in crystals with a gap, at the charge -1", "what_changes": "the host", "about": "These values are gathered from the members' own records, and the series may have further members that aren't given here. A pair of members is compared in the methods that have both. The methods disagree on it if two put it in opposite orders, each by more than any stated margin, and it's otherwise too close to tell if one is within that margin. Signs are counted likewise. A percentage is null where the mean size is within the margin. Agreement between methods doesn't show that they're right.", "quantities": [{"quantity": "the relaxation volume with the Fermi level tied to the valence band's edge, in Å³", "methods_and_checks": ["Plane-wave PAW DFT, from supercells' stresses, with each method on its own lattice. Against measurements, and as a share of their mean size, HSE06 missed the volumes of 12 dopants in Si, Ge, GaAs and diamond by 20% on average, the pressure shifts of 16 levels in Si, Ge, GaAs and InP by 19%, and the traceless dipoles of 6 defects in Si and diamond by 26%, with every clear sign right. Most of those levels' shifts are largely the band's own. No other host was checked, and so no oxide or nitride."], "members": [{"member": "germanium", "note": "This volume may depend on the supercell."}, {"member": "rutile GeO2", "HSE06": 9.2, "DD-r²SCAN": 7.9, "r²SCAN": 9.5}]}]}